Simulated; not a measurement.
{"formula": "HfNi4Al8", "space_group": "I4/mmm", "property": "Bader charges", "method": {"name": "r²SCAN, with Bader's analysis of the density", "program": "our DFT code", "known_error": "In our tests on over 100 crystals, our DFT code's and VASP's mean charges of an element differed by 0.01 e in the median, and by about 0.3 e at most, in perchlorates, where our DFT code's match a calculation with all the electrons."}, "notes": ["Sites are numbered by element in the order of the structure's list, and are given only where an element's atoms differ by 0.05 e or more.", "A Bader charge is not an oxidation state: in a salt it's usually smaller, and in an alloy it also counts how the atoms share the space.", "Our own script averages the atoms' charges, and gives any maximum of the density on a bond between two like atoms of a non-metal or metalloid to those atoms.", "Electrons between the atoms, as in an electride, count as an atom's unless the density has a maximum there.", "The values leave out spin–orbit coupling."], "values": {"mean_charges_e": {"Hf": 1.35, "Ni": -2.51, "Al": 1.08}, "charges_of_unlike_sites_e": {"Al1": 0.86, "Al2": 1.31}, "mean_basin_volumes_Å3": {"Hf": 15.5, "Ni": 20.8, "Al": 9.8}}, "structure": {"cell": {"a": 8.415, "c": 5.011}, "sites": [["Hf", "2a", 0, 0, 0], ["Ni", "8f", 0.25, 0.25, 0.25], ["Al", "8i", 0.3402, 0, 0], ["Al", "8j", 0.2817, 0.5, 0]], "relaxed_in": "r²SCAN", "starting_structure": "a guess, made by putting other elements into another crystal's structure, and relaxing or resizing it with learned potentials"}, "ground_state": {"method": "r²SCAN", "program": "our DFT code", "energy_above_hull_meV_per_atom": 33, "magnetic_order": "none"}, "run_times": {"this_property": ["Our DFT code, r²SCAN single point with Bader charges (13 atoms, 500 k-points): 57 s on 4 vCPUs (AMD EPYC)."]}}